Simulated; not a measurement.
{"title": "Diffusion of H through Mo, as an interstitial", "series": ["H in elemental metals, between the sites", "Light impurities in Mo, between the sites"], "method": "Plane-wave PAW DFT in VASP 6.6.1, in a neutral periodic cell of the ideal crystal, of fixed size, with no spin–orbit coupling. The supercells have no spin, though PBEsol tested the guest's main structures for a moment. The learned potentials PET-OMat-S 1.0 and PET-MAD-S 1.6 proposed structures and shaped the optimiser's steps, and give none of the values. r²SCAN relaxed them with quicker settings: a coarse 2×2×2 k-mesh, a smearing of 0.2 eV, a cutoff of 400 eV, and softer PAW datasets, some with fewer semicore shells. Those also gave the guest's force constants, by central differences with the host held still. Its final energies are single points at 500 eV, with the recommended or harder datasets, on a 5×5×5 mesh in the coarse mesh's density (Harris's energy), extrapolated from a smearing of 0.1 eV to none. For those each structure was given any symmetry that it had within 0.1 Å, and stretched to those datasets' lattice, which was relaxed at 800 eV. r²SCAN+rVV10, PBEsol and RPBE gave single points at those structures on the coarse mesh, stretched to each one's own lattice (for r²SCAN+rVV10 only to first order, by the pressure), and take r²SCAN's correction for the mesh and its force constants. Each relaxed its own gases and elements.", "search": "Between them the potentials found 2 forms and tried 62 paths. r²SCAN's runs on those that could matter numbered 2 for single points, 1 for relaxations and 1 for searches for saddles. Each new saddle that converged was followed down to its ends. Twenty random cases were searched again, harder and from another seed but with the same potentials. They gave no path that was over 0.02 eV (1%) lower. The guest may push out a host atom that stays near, but the crystal has no other defect. In a real film, grain boundaries are often much faster than the lattice.", "definitions": "A migration barrier is the highest saddle of the lowest path found on which the guest can travel without end in those directions, over its lowest form. Directions are on the conventional cell's three axes. The diffusivity is a lone interstitial's, from harmonic transition-state theory for each hop found, summed over the crystal's network of them. It counts only the guest's own vibrations, and leaves out the host's, tunnelling, recrossing, expansion, melting and changes of phase. The theory fails where a barrier is under a few kT, and an error of 0.1 eV is 0.75 decades at 400 °C. The activation energy and D₀ are those of the tangent to ln D against 1/kT. The permeability is the interstitials' steady flux times a film's thickness, with 1 bar of each named gas on one side and no guest on the other. It assumes a dilute solution, surfaces in equilibrium with the gases, and that no compound of the guest forms, so under a reactive gas it's only a coefficient, to be scaled down to the guest's real activity. A relaxation volume is the defect's swelling of the crystal at a fixed shape: the rise in the cell's pressure times its volume, over the bulk modulus for an even scaling of the perfect crystal. A free crystal's can differ much where the crystal is anisotropic or its atoms shift under pressure, and a small one even in sign. The strain energy is roughly what the even swelling would release, and hasn't been taken off.", "known_errors": "The main method was set against measurements of hydrogen in metals: 7 activation energies were off by 22% on average (0.05 eV, at worst 0.19, and 5 too high), and their changes between hosts by 44%, with the right sign in 11 of the 12 large ones; 6 diffusivities were off by 0.3 decades on average (at worst 0.6, and 4 too high). That missed our marks for the activation energies. Any other quantity here is unchecked. In tests, a still finer mesh moved barriers by up to 0.04 eV (3%) in eight cases, harder datasets at 600 eV by up to 0.01 eV (1%) in six, and a self-consistent density by as much in five. The fine mesh's own correction can be 0.2 eV (about 10%), so the path that the coarse one chose may not be quite the lowest. The cell's size wasn't tested. Relaxation volumes come from the coarse mesh, and were up to 12% off for five interstitials, and probably about 20% for copper's vacancy, though one doubtful test gave 50%. A hop that seemed to lie well under the highest had only one single point, which can miss its top.", "host": {"name": "Mo", "structure": "body-centred cubic", "space_group": "Im-3m (229)", "r²SCAN lattice constants, Å": [3.156, 3.156, 3.156], "r²SCAN bulk modulus, under a uniform stretch with no relaxation, GPa": 270, "supercell": "108 sites, about 13 Å or more from their images"}, "traps": "In r²SCAN, a vacancy binds this guest by 1.04 eV. Such traps lower the effective diffusivity, but not the steady permeation by interstitials.", "values": {"migration barrier in all three dimensions, eV": {"static": {"r²SCAN": 0.17, "r²SCAN+rVV10": 0.17, "PBEsol": 0.16, "RPBE": 0.16}, "with zero-point energies": {"r²SCAN": 0.13, "r²SCAN+rVV10": 0.13, "PBEsol": 0.11, "RPBE": 0.11}}, "agreement": "r²SCAN, r²SCAN+rVV10, PBEsol and RPBE put the lowest static barrier from 0.16 to 0.17 eV, a spread of 6% of r²SCAN's value.", "diffusivity": {"log₁₀ D, with D in m²/s": {"100 °C": {"r²SCAN": -8.9, "r²SCAN+rVV10": -8.9, "PBEsol": -8.7, "RPBE": -8.7}, "400 °C": {"r²SCAN": -7.9, "r²SCAN+rVV10": -7.9, "PBEsol": -7.8, "RPBE": -7.8}, "800 °C": {"r²SCAN": -7.5, "r²SCAN+rVV10": -7.5, "PBEsol": -7.4, "RPBE": -7.4}}, "activation energy at 400 °C, eV": {"r²SCAN": 0.17, "r²SCAN+rVV10": 0.17, "PBEsol": 0.15, "RPBE": 0.15}, "log₁₀ D₀ at 400 °C, with D₀ in m²/s": {"r²SCAN": -6.7, "r²SCAN+rVV10": -6.7, "PBEsol": -6.7, "RPBE": -6.7}}, "r²SCAN's diffusivity of deuterium over that of H": {"100 °C": 0.64, "400 °C": 0.7, "800 °C": 0.71}, "log₁₀ of the permeability, in atoms m⁻¹ s⁻¹": {"under H₂": {"100 °C": {"r²SCAN": 8.1, "r²SCAN+rVV10": 8.4, "PBEsol": 10.1, "RPBE": 6.7}, "400 °C": {"r²SCAN": 13.0, "r²SCAN+rVV10": 13.2, "PBEsol": 14.1, "RPBE": 12.2}, "800 °C": {"r²SCAN": 15.3, "r²SCAN+rVV10": 15.4, "PBEsol": 16.0, "RPBE": 14.8}}}}, "the lowest form, in r²SCAN": {"form": "The guest lies 1.76 Å from the nearest site, which is one of Mo.", "guest's nearest atoms' distances, Å": {"Mo": [1.84, 1.84, 1.84, 1.84]}, "guest's Bader charge, e": -0.53, "guest's Bader volume, Å³": 3.4, "quanta of the guest's vibrations, meV": [133, 186, 186], "relaxation volume, Å³": 2.8, "strain energy of the fixed cell, eV": 0.0, "atoms around the guest (x y z from it, Å)": "Mo 0.00 -1.64 -0.82; Mo -1.64 0.00 0.82; Mo 0.00 1.64 -0.82; Mo 1.64 0.00 0.82; Mo 0.00 1.59 2.38; Mo 0.00 -1.59 2.38; Mo 1.59 0.00 -2.38; Mo -1.59 0.00 -2.38"}, "the highest saddle for travel in all three dimensions, in r²SCAN": {"on a hop in which": "the guest moves 1.12 Å", "form": "The guest lies 1.65 Å from the nearest site, which is one of Mo.", "guest's nearest atoms' distances, Å": {"Mo": [1.77, 1.77, 1.82, 2.28, 2.28]}, "guest's Bader charge, e": -0.52, "guest's Bader volume, Å³": 3.5, "quanta of the guest's vibrations across the path, meV": [166, 250], "relaxation volume, Å³": 2.9, "strain energy of the fixed cell, eV": 0.0, "atoms around the guest (x y z from it, Å)": "Mo -1.70 0.36 0.36; Mo 1.70 0.36 0.36; Mo 0.00 -1.29 -1.29; Mo 0.00 -1.24 1.92; Mo 0.00 1.92 -1.24; Mo 0.00 1.93 1.93; Mo 1.59 -2.82 0.34; Mo -1.59 -2.82 0.34; Mo 1.59 0.34 -2.82; Mo -1.59 0.34 -2.82"}, "path": {"about": "These hops can be repeated without end, with any steps between forms that differ by under 0.35 Å, which are taken to have no barrier and aren't listed. Energies here are r²SCAN's with the quicker settings, which can be 0.1 eV or more off, over form A, which is the lowest. A form with no energy wasn't fully relaxed in DFT, and its shape may be a learned potential's.", "forms": {"A": {"energy, eV": 0.0, "form": "The guest lies 1.76 Å from the nearest site, which is one of Mo.", "guest's nearest atoms' distances, Å": {"Mo": [1.84, 1.84, 1.84, 1.84]}}}, "hops": [{"from": "A", "to": "A", "in which": "the guest moves 1.12 Å", "top, eV": 0.16}]}, "run_times": ["a perfect crystal, relaxed in r²SCAN in VASP, 3 runs (1 atoms): 62 to 124 s each on 32 vCPUs (AMD EPYC).", "a perfect crystal, relaxed in PBEsol in VASP, 2 runs (1 atoms): 40 to 48 s each on 32 vCPUs (AMD EPYC).", "a perfect crystal, relaxed in RPBE in VASP, 2 runs (1 atoms): 36 to 49 s each on 32 vCPUs (AMD EPYC).", "a perfect crystal, relaxed in r²SCAN+rVV10 in VASP, 2 runs (1 atoms): 50 to 160 s each on 32 vCPUs (AMD EPYC).", "a reference gas, relaxed in r²SCAN in VASP, with its vibrations (2 atoms): 197 s on 16 vCPUs (AMD EPYC).", "a reference gas, relaxed in PBEsol in VASP, with its vibrations (2 atoms): 195 s on 16 vCPUs (AMD EPYC).", "a reference gas, relaxed in RPBE in VASP, with its vibrations (2 atoms): 90 s on 16 vCPUs (AMD EPYC).", "a reference gas, relaxed in r²SCAN+rVV10 in VASP, with its vibrations (2 atoms): 550 s on 16 vCPUs (AMD EPYC).", "single points in r²SCAN and r²SCAN+rVV10 in VASP, with Bader charges by critic2, and r²SCAN's levels on the fine mesh, 3 runs (108 to 109 atoms): 5,588 to 9,877 s each on 32 vCPUs (AMD EPYC).", "a PBEsol single point in VASP, on the coarse mesh, 3 runs (108 to 109 atoms): 1,063 to 1,821 s each on 16 vCPUs (AMD EPYC).", "a RPBE single point in VASP, on the coarse mesh, 3 runs (108 to 109 atoms): 1,031 to 1,449 s each on 16 vCPUs (AMD EPYC, Intel Xeon).", "a search for forms and paths with the learned potential PET-OMat-S 1.0, which only proposes structures (109 atoms): 655 s on 8 vCPUs (AMD EPYC).", "a search for forms and paths with the learned potential PET-MAD-S 1.6, which only proposes structures (109 atoms): 977 s on 8 vCPUs (AMD EPYC).", "the choice of the next runs, with any further paths from the learned potential PET-OMat-S 1.0, 3 runs: 2 s each on 4 vCPUs (AMD EPYC, Intel Xeon).", "a r²SCAN single point in VASP, to screen a proposed structure, 2 runs (109 atoms): 1,221 to 1,311 s each on 16 vCPUs (AMD EPYC).", "a r²SCAN relaxation in VASP, with the guest's force constants (109 atoms): 3,475 s on 32 vCPUs (Intel Xeon).", "a r²SCAN search for a saddle in VASP, with the guest's force constants and a descent to its ends (109 atoms): 4,227 s on 32 vCPUs (AMD EPYC).", "PBEsol single points in VASP, with and without spin, 2 runs (109 atoms): 3,930 to 4,235 s each on 16 vCPUs (AMD EPYC)."]}